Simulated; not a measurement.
{"material": "I4₁/amd TiO₂(101) on F-43m GaSb(110)", "family": "junctions of semiconductors and insulators", "design": {"substrate": "GaSb", "film": "TiO2 I4_1/amd", "fit": 1}, "method": "One abrupt interface between two stoichiometric slabs in vacuum, at 0 K, with the film strained to the substrate. Indices are on the axes of each space group's standard setting. Each crystal was relaxed beforehand in r²SCAN+rVV10 in VASP. The learned potential PET-MAD ranked its faces and endings, and with D3 chose the arrangement, and but for magnetic metals and some other magnets set the film's thinning and inner displacements and each slab's far face, which DFT holds as they are. r²SCAN+rVV10 in our DFT code (PAW, 480 eV, dipole correction) relaxed up to 6 Å on each side of the interface, and the same atoms of each slab alone, for up to three pairs of endings. The values are those of the pair with the highest work of separation less the cost of its two cuts, which is the potential's less what the bare slabs gain in DFT. Band edges are those of the unstrained bulk crystals in HSE06, plus any spin–orbit shift from r²SCAN in VASP, lined up by the atoms' potentials in each slab's middle, and followed to the interface along any field there.", "check_against_measurements": {"summary": "The valence offsets were compared with published measurements on 103 pairs, whatever face was measured, and the conduction offsets on 40, many of them derived from measured gaps. They were 0.91 and 0.93 eV off (root mean square). Half of the valence offsets were within 0.38 eV, but 19 missed by over 1 eV, and the worst by 3.9 eV. Sorted afterwards, those with a face that is said to be made neutral by a partly filled plane, or with a warning of a field, did no better than predicting no change, and those with a gap of over 6 eV were about 1.2 eV off. The work and the dipole are unchecked. About a fifth of the library was added after this comparison: most of its magnets, ordered alloys and semimetals, every crystal of over 24 atoms, and those with Pr, Nd or a noble gas.", "properties": {"valence offset": {"bar": "missed, with a mean error in a change of 0.92 eV, against a bar of 0.35 and 1.76 for predicting no change", "least_change_taken_as_resolved": "0.95 eV"}, "conduction offset": {"bar": "missed, with a mean error in a change of 0.70 eV, against a bar of 0.35 and 1.42 for predicting no change", "least_change_taken_as_resolved": "0.95 eV"}}}, "known_limit": "Our DFT code often warns that a k-mesh, which is shifted off Γ, lacks the crystal's symmetry. For 107 bulk crystals with that warning, the HSE06 gaps were within 0.1 eV of VASP's. Its effect on the slabs is untested.", "warnings": ["Nothing tests how far the two crystals would react in time, or whether this interface could be grown. Other faces, endings or oxygen contents can give very different values."], "caution": "Some of these results are doubtful; see the notes after them.", "substrate": {"formula": "GaSb", "space_group": "F-43m", "lattice_lengths_A": [6.11, 6.11, 6.11], "face": "(110)", "cells_in_the_ending": 1, "outer_planes_before_relaxing": "GaSb, GaSb at 2.2 Å", "on_the_relaxed_bare_face": "each element's outermost atom lies at a depth of 0.0 Å for Sb and 0.8 Å for Ga", "hse06_gap_eV": 0.61, "r2scan_rvv10_gap_without_spin_orbit_coupling_eV": 0.49, "spin_orbit_coupling_included": true, "bare_ionisation_energy_eV": 4.57, "bare_electron_affinity_eV": 3.95}, "film": {"formula": "TiO2", "space_group": "I4_1/amd", "lattice_lengths_A": [3.785, 3.785, 9.516], "face": "(101)", "cells_in_the_ending": 1, "outer_planes_before_relaxing": "O, TiO at 0.8 Å, TiO at 1.5 Å, O at 2.3 Å", "on_the_relaxed_bare_face": "each element's outermost atom lies at a depth of 0.0 Å for O and 0.9 Å for Ti", "note": "The lattice lengths are the unstrained crystal's, and the bare levels the strained film's.", "hse06_gap_eV": 3.59, "r2scan_rvv10_gap_without_spin_orbit_coupling_eV": 2.48, "spin_orbit_coupling_included": false, "bare_ionisation_energy_eV": 8.59, "bare_electron_affinity_eV": 5.0}, "fit": "4 cells of TiO₂(101) on 3 of GaSb(110), with [010] along [1-1-2], in 79.2 Å² and 210 atoms; the film is strained by +3.3% and −1.2% in the plane and −0.9% along its normal", "values": {"valence_offset_eV": -2.95, "conduction_offset_eV": 0.03, "work_of_separation_J_per_m2": 0.27, "shortest_distance_across_A": 1.86, "interface_dipole_eV": 1.07, "alignment": "between types I and II, as the two conduction edges are nearly level"}, "standard_errors": {}, "definitions": {"valence_offset_eV": "The film's valence edge less the substrate's.", "conduction_offset_eV": "The film's conduction edge less the substrate's.", "work_of_separation_J_per_m2": "The energy to part the interface into two relaxed slabs, with the film still strained.", "shortest_distance_across_A": "The shortest distance between an atom of the substrate and one of the film.", "interface_dipole_eV": "How far joining raises the film's levels against the substrate's, from where a common vacuum level puts them."}, "search": ["the learned potential PET-MAD, with D3's dispersion, relaxed 32 placings, and has a work of separation of 0.37 J/m² for this one", "GaSb ends, before relaxing and in one cell of its face, in GaSb, GaSb at 2.2 Å", "TiO₂ ends, before relaxing and in one cell of its face, in O, TiO at 0.8 Å, TiO at 1.5 Å, O at 2.3 Å"], "other_endings": [], "bonding": "shortest distance across 1.86 Å (O–Ga, the film's atom first); contacts within 1.17 times their covalent radii and 0.7 Å of both atoms' shortest: O–Ga 2.5 per nm² at 1.86–1.90 Å, O–Sb 1.3 per nm² at 2.10 Å, Ti–Sb 1.3 per nm² at 2.92 Å", "structure": {"cell_A": [[4.32, 6.11, 0.0], [-8.64, 6.11, 0.0], [0.0, 0.0, 57.6]], "symbols": "Ga Sb Ga Sb Ga Sb Ga Sb Ga Sb Ga Sb Ga Sb Ga Sb Ga Sb Ga Sb Ga Sb Ga Sb Ga Sb Ga Sb Ga Sb Ga Sb Ga Sb Ga Sb Ga Sb Ga Sb Ga Sb Ga Sb Ga Sb Ga Sb Ga Sb Ga Sb Ga Sb Ga Sb Ga Sb Ga Sb Ga Sb Ga Sb Ga Sb O Ti O O Ti O O Ti O O Ti O O Ti O O Ti O O Ti O O Ti O O Ti O O Ti O O Ti O O Ti O O Ti O O Ti O O Ti O O Ti O O Ti O O Ti O O Ti O O Ti O O Ti O O Ti O O Ti O O Ti O O Ti O O Ti O O Ti O O Ti O O Ti O O Ti O O Ti O O Ti O O Ti O O Ti O O Ti O O Ti O O Ti O O Ti O O Ti O O Ti O O Ti O O Ti O O Ti O O Ti O O Ti O O Ti O O Ti O O Ti O", "substrate_atoms": 66, "positions_from_the_learned_potential_A": [[-0.01, 6.57, 7.8], [-2.17, 7.85, 7.02], [-2.16, 9.14, 9.36], [-4.32, 4.57, 9.48], [-4.32, 6.12, 11.63], [-2.16, 7.66, 11.59], [-2.16, 9.16, 13.77], [-4.32, 10.69, 13.77], [-4.32, 6.11, 15.93], [-2.16, 7.64, 15.93], [-2.16, 9.16, 18.09], [-4.32, 10.69, 18.09], [-4.32, 6.11, 20.25], [-2.16, 7.64, 20.25], [-2.16, 9.16, 22.41], [-4.32, 10.69, 22.41], [-4.32, 6.11, 24.57], [-2.15, 7.63, 24.55], [-2.18, 9.14, 26.71], [-4.34, 10.62, 26.72], [-4.16, 6.44, 28.39], [-2.19, 7.98, 29.04], [-4.33, 6.57, 7.8], [-6.49, 7.85, 7.02], [-6.48, 9.14, 9.36], [-4.32, 10.68, 9.48], [0.0, 0.01, 11.63], [-6.48, 7.66, 11.59], [-6.48, 9.16, 13.77], [0.0, 4.58, 13.77], [0.0, 0.0, 15.93], [-6.48, 7.64, 15.93], [2.16, 3.05, 18.09], [0.0, 4.58, 18.09], [0.0, 0.0, 20.25], [-6.48, 7.64, 20.25], [-6.48, 9.16, 22.41], [0.0, 4.58, 22.41], [4.29, 6.1, 24.59], [-6.5, 7.63, 24.62], [2.07, 3.1, 26.78], [-0.03, 4.67, 26.74], [4.13, 5.86, 28.96], [-6.62, 7.4, 28.8], [-0.01, 0.46, 7.8], [-2.17, 1.74, 7.02], [-2.16, 3.03, 9.36], [0.0, 4.57, 9.48], [0.0, 6.12, 11.63], [-2.16, 1.55, 11.59], [-2.16, 3.05, 13.77], [-4.32, 4.58, 13.77], [0.0, 6.11, 15.93], [2.16, 7.64, 15.93], [-2.16, 3.05, 18.09], [-4.32, 4.58, 18.09], [0.0, 6.11, 20.25], [2.16, 7.64, 20.25], [-2.16, 3.05, 22.41], [-4.32, 4.58, 22.41], [0.02, 6.11, 24.55], [-2.16, 1.54, 24.57], [-2.06, 3.02, 26.75], [-4.28, 4.5, 26.69], [-0.04, 6.5, 28.65], [-2.04, 1.6, 28.95], [-3.73, 5.89, 50.58], [-5.04, 6.82, 49.72], [-6.57, 5.61, 49.93], [-6.69, 7.99, 49.23], [-8.13, 6.71, 49.19], [-4.24, 6.26, 48.23], [-7.82, 6.49, 47.16], [-3.86, 5.99, 46.33], [-5.3, 4.72, 46.17], [-5.44, 7.11, 45.73], [-6.86, 5.82, 45.56], [-2.96, 5.37, 44.81], [-6.6, 5.62, 43.66], [-8.11, 6.7, 42.91], [-4.12, 3.88, 42.74], [-4.26, 6.27, 42.25], [-5.68, 4.98, 42.07], [-7.18, 6.06, 41.32], [-5.42, 4.79, 40.17], [-6.93, 5.86, 39.42], [-6.18, 7.63, 39.25], [-3.08, 5.44, 38.76], [-4.5, 4.15, 38.59], [-6.0, 5.23, 37.84], [-4.24, 3.95, 36.68], [-5.75, 5.03, 35.93], [-4.98, 6.79, 35.75], [-7.31, 6.13, 35.35], [-6.55, 7.89, 35.21], [-4.78, 4.41, 34.33], [-6.24, 7.52, 33.27], [-4.43, 4.13, 32.32], [-3.68, 5.94, 32.19], [-5.97, 5.22, 31.51], [-5.32, 7.02, 31.82], [-6.57, 7.99, 30.79], [1.67, 4.37, 50.58], [0.36, 5.29, 49.72], [-1.17, 4.08, 49.93], [-1.29, 6.46, 49.23], [-2.73, 5.18, 49.19], [1.16, 4.73, 48.23], [-2.42, 4.97, 47.16], [1.54, 4.46, 46.33], [0.1, 3.19, 46.17], [-0.04, 5.58, 45.73], [-1.46, 4.29, 45.56], [2.44, 3.84, 44.81], [-1.2, 4.09, 43.66], [-2.71, 5.17, 42.91], [1.28, 2.35, 42.74], [1.14, 4.75, 42.25], [-0.28, 3.46, 42.07], [-1.78, 4.53, 41.32], [-0.02, 3.26, 40.17], [-1.53, 4.34, 39.42], [-0.78, 6.1, 39.25], [2.32, 3.91, 38.76], [0.9, 2.62, 38.59], [-0.6, 3.7, 37.84], [1.16, 2.43, 36.68], [-0.35, 3.5, 35.93], [0.43, 5.24, 35.65], [-1.89, 4.61, 35.28], [-1.15, 6.37, 35.15], [0.65, 2.79, 34.32], [-0.95, 6.23, 33.1], [0.92, 2.54, 32.45], [1.81, 4.25, 32.18], [-0.64, 3.61, 32.04], [0.21, 5.36, 31.88], [-0.26, 5.55, 30.25], [-1.57, 8.95, 50.58], [-2.88, 9.88, 49.72], [-4.41, 8.67, 49.93], [-4.53, 11.04, 49.23], [-5.97, 9.77, 49.19], [-2.08, 9.31, 48.23], [-5.66, 9.55, 47.16], [-1.7, 9.04, 46.33], [-3.14, 7.77, 46.17], [-3.28, 10.16, 45.73], [-4.7, 8.87, 45.56], [-0.8, 8.42, 44.81], [-4.44, 8.68, 43.66], [-5.95, 9.75, 42.91], [-1.96, 6.94, 42.74], [-2.1, 9.33, 42.25], [-3.52, 8.04, 42.07], [-5.02, 9.12, 41.32], [-3.26, 7.84, 40.17], [-4.77, 8.92, 39.42], [-4.02, 10.68, 39.25], [-0.92, 8.49, 38.76], [-2.34, 7.2, 38.59], [-3.84, 8.28, 37.84], [-2.08, 7.01, 36.68], [-3.59, 8.08, 35.93], [-2.82, 9.83, 35.72], [-5.13, 9.19, 35.25], [-4.39, 10.96, 35.17], [-2.69, 7.45, 34.36], [-3.95, 10.77, 33.19], [-2.44, 7.33, 32.59], [-1.57, 8.96, 32.23], [-3.94, 8.37, 31.8], [-3.16, 10.13, 31.69], [-4.43, 11.06, 30.68], [-0.49, 1.31, 50.58], [-1.8, 2.24, 49.72], [0.99, 7.14, 49.93], [-3.45, 3.41, 49.23], [-0.56, 8.24, 49.19], [-1.0, 1.68, 48.23], [-0.26, 8.02, 47.16], [-0.62, 1.4, 46.33], [2.26, 6.24, 46.17], [-2.2, 2.53, 45.73], [0.7, 7.35, 45.56], [0.28, 0.79, 44.81], [0.96, 7.15, 43.66], [-0.55, 8.23, 42.91], [3.44, 5.41, 42.74], [-1.02, 1.69, 42.25], [1.88, 6.51, 42.07], [0.38, 7.59, 41.32], [2.14, 6.32, 40.17], [0.63, 7.39, 39.42], [-2.94, 3.05, 39.25], [0.16, 0.86, 38.76], [3.06, 5.68, 38.59], [1.56, 6.75, 37.84], [3.32, 5.48, 36.68], [1.81, 6.56, 35.93], [-1.73, 2.19, 35.71], [0.24, 7.64, 35.31], [-3.36, 3.35, 35.14], [2.82, 5.86, 34.3], [-3.05, 3.03, 33.27], [3.14, 5.67, 32.41], [-0.35, 1.21, 32.07], [1.58, 6.75, 31.98], [-2.13, 2.46, 31.74], [-3.44, 3.51, 30.93]], "relaxed_positions_A": [[-0.01, 6.57, 7.8], [-2.17, 7.85, 7.02], [-2.16, 9.14, 9.36], [-4.32, 4.57, 9.48], [-4.32, 6.12, 11.63], [-2.16, 7.66, 11.59], [-2.16, 9.16, 13.77], [-4.32, 10.69, 13.77], [-4.32, 6.11, 15.93], [-2.16, 7.64, 15.93], [-2.16, 9.16, 18.09], [-4.32, 10.69, 18.09], [-4.32, 6.11, 20.25], [-2.16, 7.64, 20.25], [-2.16, 9.16, 22.41], [-4.32, 10.69, 22.41], [-4.31, 6.11, 24.58], [-2.14, 7.63, 24.54], [-2.18, 9.18, 26.65], [-4.34, 10.64, 26.72], [-4.1, 6.44, 28.49], [-2.14, 8.07, 29.0], [-4.33, 6.57, 7.8], [-6.49, 7.85, 7.02], [-6.48, 9.14, 9.36], [-4.32, 10.68, 9.48], [0.0, 0.01, 11.63], [-6.48, 7.66, 11.59], [-6.48, 9.16, 13.77], [0.0, 4.58, 13.77], [0.0, 0.0, 15.93], [-6.48, 7.64, 15.93], [2.16, 3.05, 18.09], [0.0, 4.58, 18.09], [0.0, 0.0, 20.25], [-6.48, 7.64, 20.25], [-6.48, 9.16, 22.41], [0.0, 4.58, 22.41], [4.29, 6.11, 24.58], [-6.49, 7.63, 24.62], [2.1, 3.08, 26.79], [-0.01, 4.68, 26.74], [4.13, 5.86, 29.0], [-6.59, 7.34, 28.79], [-0.01, 0.46, 7.8], [-2.17, 1.74, 7.02], [-2.16, 3.03, 9.36], [0.0, 4.57, 9.48], [0.0, 6.12, 11.63], [-2.16, 1.55, 11.59], [-2.16, 3.05, 13.77], [-4.32, 4.58, 13.77], [0.0, 6.11, 15.93], [2.16, 7.64, 15.93], [-2.16, 3.05, 18.09], [-4.32, 4.58, 18.09], [0.0, 6.11, 20.25], [2.16, 7.64, 20.25], [-2.16, 3.05, 22.41], [-4.32, 4.58, 22.41], [0.03, 6.11, 24.55], [-2.15, 1.55, 24.57], [-2.05, 3.03, 26.75], [-4.27, 4.53, 26.71], [-0.03, 6.53, 28.65], [-2.02, 1.61, 28.95], [-3.72, 5.88, 50.59], [-5.03, 6.81, 49.73], [-6.56, 5.6, 49.95], [-6.68, 7.97, 49.24], [-8.12, 6.7, 49.2], [-4.23, 6.24, 48.24], [-7.81, 6.48, 47.17], [-3.85, 5.97, 46.35], [-5.29, 4.7, 46.19], [-5.44, 7.09, 45.75], [-6.85, 5.81, 45.57], [-2.95, 5.35, 44.82], [-6.59, 5.61, 43.67], [-8.1, 6.69, 42.92], [-4.11, 3.87, 42.75], [-4.25, 6.26, 42.26], [-5.67, 4.97, 42.08], [-7.17, 6.05, 41.34], [-5.41, 4.77, 40.18], [-6.92, 5.85, 39.43], [-6.17, 7.62, 39.26], [-3.07, 5.42, 38.77], [-4.49, 4.14, 38.6], [-5.99, 5.21, 37.85], [-4.23, 3.94, 36.7], [-5.74, 5.02, 35.94], [-4.98, 6.78, 35.78], [-7.3, 6.11, 35.33], [-6.55, 7.87, 35.2], [-4.78, 4.4, 34.34], [-6.22, 7.54, 33.26], [-4.45, 4.13, 32.36], [-3.69, 5.93, 32.17], [-5.98, 5.22, 31.53], [-5.34, 7.02, 31.79], [-6.6, 7.99, 30.78], [1.68, 4.35, 50.59], [0.37, 5.28, 49.73], [-1.16, 4.07, 49.95], [-1.28, 6.45, 49.24], [-2.72, 5.17, 49.2], [1.17, 4.72, 48.24], [-2.41, 4.95, 47.17], [1.55, 4.44, 46.35], [0.11, 3.17, 46.19], [-0.03, 5.57, 45.75], [-1.45, 4.28, 45.57], [2.45, 3.83, 44.82], [-1.19, 4.08, 43.67], [-2.7, 5.16, 42.92], [1.29, 2.34, 42.75], [1.15, 4.73, 42.26], [-0.27, 3.44, 42.08], [-1.77, 4.52, 41.34], [-0.01, 3.25, 40.18], [-1.52, 4.32, 39.43], [-0.77, 6.09, 39.26], [2.33, 3.9, 38.77], [0.91, 2.61, 38.6], [-0.59, 3.69, 37.85], [1.17, 2.41, 36.7], [-0.34, 3.49, 35.94], [0.42, 5.25, 35.7], [-1.88, 4.59, 35.26], [-1.14, 6.35, 35.16], [0.64, 2.79, 34.33], [-0.95, 6.23, 33.09], [0.91, 2.54, 32.45], [1.78, 4.27, 32.18], [-0.64, 3.62, 31.97], [0.19, 5.37, 31.85], [-0.34, 5.61, 30.23], [-1.56, 8.94, 50.59], [-2.87, 9.86, 49.73], [-4.4, 8.65, 49.95], [-4.52, 11.03, 49.24], [-5.96, 9.75, 49.2], [-2.07, 9.3, 48.24], [-5.65, 9.53, 47.17], [-1.69, 9.03, 46.35], [-3.13, 7.76, 46.19], [-3.28, 10.15, 45.75], [-4.69, 8.86, 45.57], [-0.79, 8.41, 44.82], [-4.43, 8.66, 43.67], [-5.94, 9.74, 42.92], [-1.95, 6.92, 42.75], [-2.09, 9.31, 42.26], [-3.51, 8.03, 42.08], [-5.01, 9.1, 41.34], [-3.25, 7.83, 40.18], [-4.76, 8.91, 39.43], [-4.01, 10.67, 39.26], [-0.91, 8.48, 38.77], [-2.33, 7.19, 38.6], [-3.83, 8.27, 37.85], [-2.07, 6.99, 36.7], [-3.58, 8.07, 35.94], [-2.81, 9.82, 35.75], [-5.12, 9.17, 35.25], [-4.38, 10.94, 35.17], [-2.69, 7.43, 34.36], [-3.98, 10.74, 33.18], [-2.45, 7.31, 32.6], [-1.58, 8.96, 32.23], [-3.94, 8.34, 31.76], [-3.17, 10.12, 31.69], [-4.44, 11.05, 30.67], [-0.48, 1.3, 50.59], [-1.79, 2.22, 49.73], [1.0, 7.12, 49.95], [-3.44, 3.39, 49.24], [-0.56, 8.22, 49.2], [-0.99, 1.66, 48.24], [-0.25, 8.01, 47.17], [-0.61, 1.39, 46.35], [2.27, 6.23, 46.19], [-2.19, 2.51, 45.75], [0.71, 7.33, 45.57], [0.29, 0.77, 44.82], [0.97, 7.14, 43.67], [-0.54, 8.21, 42.92], [3.45, 5.4, 42.75], [-1.01, 1.68, 42.26], [1.89, 6.5, 42.08], [0.39, 7.57, 41.34], [2.15, 6.3, 40.18], [0.64, 7.38, 39.43], [-2.93, 3.03, 39.26], [0.17, 0.84, 38.77], [3.07, 5.66, 38.6], [1.57, 6.74, 37.85], [3.33, 5.47, 36.7], [1.82, 6.54, 35.94], [-1.74, 2.19, 35.76], [0.26, 7.63, 35.29], [-3.34, 3.32, 35.15], [2.8, 5.86, 34.31], [-3.03, 3.02, 33.27], [3.12, 5.67, 32.44], [-0.37, 1.21, 32.11], [1.57, 6.74, 31.91], [-2.15, 2.48, 31.74], [-3.46, 3.49, 30.94]], "largest_force_eV_per_A": 0.051}, "notes_on_the_results": {"warnings": ["The slab of TiO₂ carries a field, by which its levels are put 0.28 eV lower at the interface than in its middle. The values are less sure for that.", "The joined cell has next to no gap in r²SCAN, so the offsets depend on how the states there are filled.", "The joined cell has rearranged, moving an atom of O in TiO₂ by 1.6 Å, and another search could end elsewhere.", "The crystals have begun to react or mix, and the values include that. These atoms have lost at least half of their shortest bonds to their own crystal, and are bonded to the other: 1 O of TiO₂ (from Ti to Ga)."]}, "run_times": ["structure search with the learned potential PET-MAD and D3 (210 atoms): 644 s on 16 vCPUs (AMD EPYC).", "r²SCAN+rVV10 potentials and edges of a bulk crystal in our DFT code, 2 runs (2 to 6 atoms): 4 to 7 s each on 16 vCPUs (AMD EPYC, Intel Xeon).", "HSE06 band edges of a bulk crystal in our DFT code, 2 runs (2 to 6 atoms): 8 s each on 16 vCPUs (AMD EPYC).", "r²SCAN+rVV10 relaxation of a slab in our DFT code, 3 runs (66 to 210 atoms): 92 to 615 s each on 16 vCPUs (AMD EPYC, Intel Xeon).", "r²SCAN+rVV10 single point of a slab in our DFT code, 3 runs (66 to 210 atoms): 53 to 332 s each on 16 vCPUs (AMD EPYC, Intel Xeon)."]}